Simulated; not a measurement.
{"formula": "LaPtAg", "space_group": "Pnma", "property": "Bader charges", "method": {"name": "r²SCAN, with Bader's analysis of the density", "program": "our DFT code", "known_error": "In our tests on over 100 crystals, our DFT code's and VASP's mean charges of an element differed by 0.01 e in the median, and by about 0.3 e at most, in perchlorates, where our DFT code's match a calculation with all the electrons."}, "notes": ["A Bader charge is not an oxidation state: in a salt it's usually smaller, and in an alloy it also counts how the atoms share the space.", "Our own script averages the atoms' charges, and gives any maximum of the density on a bond between two like atoms of a non-metal or metalloid to those atoms.", "Electrons between the atoms, as in an electride, count as an atom's unless the density has a maximum there.", "The values leave out spin–orbit coupling."], "caution": "The crystal's structure or ground state is in some doubt; see the notes after the results.", "values": {"mean_charges_e": {"La": 1.56, "Pt": -1.29, "Ag": -0.27}, "mean_basin_volumes_Å3": {"La": 21.3, "Pt": 26.2, "Ag": 20.6}}, "structure": {"cell": {"a": 7.363, "b": 4.188, "c": 8.829}, "sites": [["La", "4c", 0.0574, 0.25, 0.1863], ["Pt", "4c", 0.2306, 0.25, 0.8718], ["Ag", "4c", 0.1208, 0.25, 0.5579]], "relaxed_in": "r²SCAN", "starting_structure": "a guess, made by putting other elements into another crystal's structure, and relaxing or resizing it with learned potentials"}, "ground_state": {"method": "r²SCAN", "program": "our DFT code", "energy_above_hull_meV_per_atom": 0, "magnetic_order": "none"}, "notes_on_the_results": {"notes": ["The remaining notes are on the crystal's structure and ground state.", "Learned potentials relaxed some other structures of this formula and put them higher, and DFT didn't calculate them, so one may still be lower."]}, "run_times": {"this_property": ["Our DFT code, r²SCAN single point with Bader charges (12 atoms, 320 k-points): 15 s on 16 vCPUs (AMD EPYC)."]}}